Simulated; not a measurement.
{"material": "Cmc2₁ Al₄CO₄(110) on R-3 ZnTiO₃(0001)", "family": "junctions of semiconductors and insulators", "design": {"substrate": "ZnTiO3", "film": "Al4CO4", "fit": 1}, "method": "One abrupt interface between two stoichiometric slabs in vacuum, at 0 K, with the film strained to the substrate. Indices are on the axes of each space group's standard setting. Each crystal was relaxed beforehand in r²SCAN+rVV10 in VASP. The learned potential PET-MAD ranked its faces and endings, and with D3 chose the arrangement, and but for magnetic metals and some other magnets set the film's thinning and inner displacements and each slab's far face, which DFT holds as they are. r²SCAN+rVV10 in our DFT code (PAW, 480 eV, dipole correction) relaxed up to 6 Å on each side of the interface, and the same atoms of each slab alone, for up to three pairs of endings. The values are those of the pair with the highest work of separation less the cost of its two cuts, which is the potential's less what the bare slabs gain in DFT. Band edges are those of the unstrained bulk crystals in HSE06, plus any spin–orbit shift from r²SCAN in VASP, lined up by the atoms' potentials in each slab's middle, and followed to the interface along any field there.", "check_against_measurements": {"summary": "The valence offsets were compared with published measurements on 103 pairs, whatever face was measured, and the conduction offsets on 40, many of them derived from measured gaps. They were 0.91 and 0.93 eV off (root mean square). Half of the valence offsets were within 0.38 eV, but 19 missed by over 1 eV, and the worst by 3.9 eV. Sorted afterwards, those with a face that is said to be made neutral by a partly filled plane, or with a warning of a field, did no better than predicting no change, and those with a gap of over 6 eV were about 1.2 eV off. The work and the dipole are unchecked. About a fifth of the library was added after this comparison: most of its magnets, ordered alloys and semimetals, every crystal of over 24 atoms, and those with Pr, Nd or a noble gas.", "properties": {"valence offset": {"bar": "missed, with a mean error in a change of 0.92 eV, against a bar of 0.35 and 1.76 for predicting no change", "least_change_taken_as_resolved": "0.95 eV"}, "conduction offset": {"bar": "missed, with a mean error in a change of 0.70 eV, against a bar of 0.35 and 1.42 for predicting no change", "least_change_taken_as_resolved": "0.95 eV"}}}, "known_limit": "Our DFT code often warns that a k-mesh, which is shifted off Γ, lacks the crystal's symmetry. For 107 bulk crystals with that warning, the HSE06 gaps were within 0.1 eV of VASP's. Its effect on the slabs is untested.", "warnings": ["Nothing tests how far the two crystals would react in time, or whether this interface could be grown. Other faces, endings or oxygen contents can give very different values."], "caution": "Some of these results are doubtful; see the notes after them.", "substrate": {"formula": "ZnTiO3", "space_group": "R-3", "lattice_lengths_A": [5.069, 5.069, 13.822], "face": "(0001)", "cells_in_the_ending": 1, "outer_planes_before_relaxing": "Zn, O₃ at 0.8 Å, Ti at 1.6 Å, Ti at 2.2 Å", "on_the_relaxed_bare_face": "each element's outermost atom lies at a depth of 0.0 Å for Zn, 0.2 Å for O and 1.1 Å for Ti", "hse06_gap_eV": 4.76, "r2scan_rvv10_gap_without_spin_orbit_coupling_eV": 3.45, "spin_orbit_coupling_included": true, "bare_ionisation_energy_eV": 7.42, "bare_electron_affinity_eV": 2.66}, "film": {"formula": "Al4CO4", "space_group": "Cmc2_1", "lattice_lengths_A": [5.732, 8.5, 9.073], "face": "(110)", "cells_in_the_ending": 1, "outer_planes_before_relaxing": "O, Al₂ at 0.7 Å, O at 1.2 Å, CO₂ at 1.8 Å", "on_the_relaxed_bare_face": "each element's outermost atom lies at a depth of 0.0 Å for O, 0.9 Å for Al and 1.9 Å for C", "note": "The lattice lengths are the unstrained crystal's, and the bare levels the strained film's.", "hse06_gap_eV": 5.21, "r2scan_rvv10_gap_without_spin_orbit_coupling_eV": 4.27, "spin_orbit_coupling_included": false, "bare_ionisation_energy_eV": 7.28, "bare_electron_affinity_eV": 2.08}, "fit": "1 cell of Al₄CO₄(110) on 2 of ZnTiO₃(0001), with [1-10] along [1-210], in 44.5 Å² and 152 atoms; the film is strained by −1.1% and −3.2% in the plane and +1.8% along its normal", "values": {"valence_offset_eV": 0.92, "conduction_offset_eV": 1.37, "work_of_separation_J_per_m2": 1.35, "shortest_distance_across_A": 1.84, "interface_dipole_eV": 0.79, "alignment": "staggered (type II), with the lower conduction edge in ZnTiO₃ and the higher valence edge in Al₄CO₄"}, "standard_errors": {}, "definitions": {"valence_offset_eV": "The film's valence edge less the substrate's.", "conduction_offset_eV": "The film's conduction edge less the substrate's.", "work_of_separation_J_per_m2": "The energy to part the interface into two relaxed slabs, with the film still strained.", "shortest_distance_across_A": "The shortest distance between an atom of the substrate and one of the film.", "interface_dipole_eV": "How far joining raises the film's levels against the substrate's, from where a common vacuum level puts them."}, "search": ["the learned potential PET-MAD, with D3's dispersion, relaxed 32 placings, and has a work of separation of 1.43 J/m² for this one", "ZnTiO₃ ends, before relaxing and in one cell of its face, in Zn, O₃ at 0.8 Å, Ti at 1.6 Å, Ti at 2.2 Å", "Al₄CO₄ ends, before relaxing and in one cell of its face, in O, Al₂ at 0.7 Å, O at 1.2 Å, CO₂ at 1.8 Å"], "other_endings": [], "bonding": "shortest distance across 1.84 Å (Al–O, the film's atom first); contacts within 1.17 times their covalent radii and 0.7 Å of both atoms' shortest: Al–O 4.5 per nm² at 1.84–1.89 Å, O–Zn 6.7 per nm² at 1.93–2.04 Å", "structure": {"cell_A": [[5.069, 0.0, 0.0], [0.0, 8.78, 0.0], [0.0, 0.0, 50.4]], "symbols": "Zn O O O Ti Ti O O O Zn Zn O O O Ti Ti O O O Zn Zn O O O Ti Ti O O O Zn Zn O O O Ti Ti O O O Zn Zn O O O Ti Ti O O O Zn Zn O O O Ti Ti O O O Zn Zn O O O Ti Ti O O O Zn Zn O O O Ti Ti O O O Zn O Al Al O C O O Al Al Al Al O O C O Al Al O O Al Al O C O O Al Al Al Al O O C O Al Al O O Al Al O C O O Al Al Al Al O O C O Al Al O O Al Al O C O O Al Al Al Al O O C O Al Al O", "substrate_atoms": 80, "positions_from_the_learned_potential_A": [[5.07, 8.78, 6.54], [3.21, 0.05, 6.78], [3.42, 2.76, 6.78], [0.97, 1.58, 6.78], [5.07, 2.92, 7.6], [2.53, 1.46, 8.09], [4.35, 4.33, 8.96], [4.21, 1.6, 8.96], [1.57, 2.84, 8.96], [5.07, 8.78, 9.82], [5.07, 2.93, 10.54], [3.23, 3.0, 11.38], [0.85, 1.3, 11.38], [3.52, 0.09, 11.38], [2.53, 1.46, 12.19], [5.07, 0.0, 12.75], [1.83, 2.85, 13.57], [1.68, 0.16, 13.57], [4.09, 1.38, 13.57], [-0.0, 2.93, 14.4], [2.53, 1.46, 15.15], [0.7, 1.54, 15.99], [0.85, 4.23, 15.99], [3.52, 3.01, 15.99], [-0.0, 0.0, 16.8], [-0.0, 2.93, 17.36], [4.37, 1.39, 18.18], [1.68, 3.09, 18.18], [4.09, 4.3, 18.18], [2.54, 1.46, 18.99], [0.01, 0.01, 19.72], [3.3, 0.1, 20.61], [3.38, 2.8, 20.77], [0.95, 1.56, 20.6], [0.02, 2.92, 21.53], [2.43, 1.4, 21.96], [4.81, 4.39, 22.97], [4.03, 1.53, 23.07], [1.4, 2.57, 22.89], [0.08, 8.61, 23.56], [2.53, 4.39, 6.54], [0.68, 4.44, 6.78], [0.88, 7.15, 6.78], [3.5, 5.97, 6.78], [2.53, 7.31, 7.6], [5.07, 5.85, 8.09], [1.82, 8.72, 8.96], [1.67, 5.99, 8.96], [4.11, 7.23, 8.96], [2.53, 4.39, 9.82], [2.53, 7.32, 10.54], [0.7, 7.39, 11.38], [3.39, 5.69, 11.38], [0.98, 4.48, 11.38], [5.07, 5.85, 12.19], [2.53, 4.39, 12.75], [4.37, 7.24, 13.57], [4.22, 4.55, 13.57], [1.55, 5.77, 13.57], [2.53, 7.32, 14.4], [5.07, 5.85, 15.15], [3.23, 5.93, 15.99], [3.39, 8.62, 15.99], [0.98, 7.4, 15.99], [2.53, 4.39, 16.8], [2.53, 7.32, 17.36], [1.83, 5.78, 18.18], [4.22, 7.48, 18.18], [1.55, 8.69, 18.18], [5.07, 5.86, 18.92], [2.58, 4.37, 19.78], [0.71, 4.36, 20.56], [0.93, 7.19, 20.52], [3.63, 5.95, 20.53], [2.59, 7.31, 21.38], [0.16, 5.83, 21.81], [1.8, 8.61, 22.71], [1.84, 5.9, 22.47], [4.15, 7.06, 22.89], [3.13, 5.63, 23.93], [0.85, 7.47, 43.86], [2.04, 8.35, 42.99], [4.86, 6.65, 42.82], [1.62, 1.13, 42.49], [3.3, 7.3, 41.99], [3.3, 4.26, 41.79], [0.73, 5.41, 41.96], [4.91, 3.99, 41.38], [2.41, 5.67, 41.33], [1.55, 1.42, 40.8], [3.98, 8.33, 40.52], [3.19, 1.1, 40.14], [0.64, 8.77, 40.09], [0.58, 2.93, 40.06], [2.17, 5.54, 39.52], [4.23, 2.11, 39.09], [1.62, 3.95, 38.89], [3.97, 7.51, 38.93], [3.1, 3.15, 38.29], [0.37, 8.33, 38.33], [2.81, 6.51, 38.13], [4.81, 1.12, 37.69], [1.41, 7.33, 37.12], [1.34, 4.37, 37.12], [3.85, 5.51, 37.03], [3.07, 3.93, 36.7], [0.45, 5.79, 36.45], [4.71, 1.4, 35.91], [2.08, 8.32, 35.67], [1.3, 1.12, 35.33], [3.81, 8.76, 35.25], [3.74, 2.94, 35.25], [0.34, 5.51, 34.67], [2.34, 2.12, 34.25], [4.79, 3.94, 34.05], [2.05, 7.54, 34.07], [1.19, 3.14, 33.46], [3.53, 8.33, 33.48], [0.91, 6.51, 33.28], [2.91, 1.12, 32.85], [4.58, 7.33, 32.28], [4.51, 4.37, 32.28], [1.95, 5.51, 32.2], [1.17, 3.93, 31.86], [3.62, 5.79, 31.61], [2.81, 1.4, 31.08], [0.18, 8.32, 30.84], [4.47, 1.12, 30.5], [1.91, 8.76, 30.41], [1.84, 2.94, 30.41], [3.47, 5.54, 29.86], [0.44, 2.12, 29.39], [2.87, 3.96, 29.19], [0.17, 7.52, 29.25], [4.33, 3.13, 28.63], [1.64, 8.32, 28.64], [4.08, 6.49, 28.44], [1.05, 1.1, 28.01], [2.72, 7.37, 27.42], [2.66, 4.47, 27.46], [0.09, 5.49, 27.46], [4.37, 3.93, 27.02], [1.68, 5.82, 26.72], [0.97, 1.38, 26.21], [3.5, 8.52, 26.17], [2.63, 1.13, 25.58], [0.04, 8.71, 25.56], [0.1, 2.93, 25.66], [1.34, 5.74, 25.03], [3.66, 2.37, 24.65], [1.01, 4.01, 24.33], [2.77, 3.83, 24.52]], "relaxed_positions_A": [[5.07, 8.78, 6.54], [3.21, 0.05, 6.78], [3.42, 2.76, 6.78], [0.97, 1.58, 6.78], [5.07, 2.92, 7.6], [2.53, 1.46, 8.09], [4.35, 4.33, 8.96], [4.21, 1.6, 8.96], [1.57, 2.84, 8.96], [5.07, 8.78, 9.82], [5.07, 2.93, 10.54], [3.23, 3.0, 11.38], [0.85, 1.3, 11.38], [3.52, 0.09, 11.38], [2.53, 1.46, 12.19], [5.07, 0.0, 12.75], [1.83, 2.85, 13.57], [1.68, 0.16, 13.57], [4.09, 1.38, 13.57], [0.0, 2.93, 14.4], [2.53, 1.46, 15.15], [0.7, 1.54, 15.99], [0.85, 4.23, 15.99], [3.52, 3.01, 15.99], [0.0, 0.0, 16.8], [0.0, 2.93, 17.36], [4.37, 1.39, 18.18], [1.68, 3.09, 18.18], [4.09, 4.3, 18.18], [2.54, 1.46, 19.02], [0.02, 0.01, 19.73], [3.31, 0.07, 20.62], [3.4, 2.77, 20.77], [0.98, 1.55, 20.58], [0.05, 2.9, 21.54], [2.46, 1.38, 21.97], [4.85, 4.38, 22.98], [4.03, 1.54, 23.1], [1.39, 2.5, 22.88], [0.09, 8.62, 23.59], [2.53, 4.39, 6.54], [0.68, 4.44, 6.78], [0.88, 7.15, 6.78], [3.5, 5.97, 6.78], [2.53, 7.31, 7.6], [5.07, 5.85, 8.09], [1.82, 8.72, 8.96], [1.67, 5.99, 8.96], [4.11, 7.23, 8.96], [2.53, 4.39, 9.82], [2.53, 7.32, 10.54], [0.7, 7.39, 11.38], [3.39, 5.69, 11.38], [0.98, 4.48, 11.38], [5.07, 5.85, 12.19], [2.53, 4.39, 12.75], [4.37, 7.24, 13.57], [4.22, 4.55, 13.57], [1.55, 5.77, 13.57], [2.53, 7.32, 14.4], [5.07, 5.85, 15.15], [3.23, 5.93, 15.99], [3.39, 8.62, 15.99], [0.98, 7.4, 15.99], [2.53, 4.39, 16.8], [2.53, 7.32, 17.36], [1.83, 5.78, 18.18], [4.22, 7.48, 18.18], [1.55, 8.69, 18.18], [5.07, 5.85, 18.95], [2.59, 4.36, 19.81], [0.71, 4.35, 20.57], [0.92, 7.16, 20.51], [3.63, 5.93, 20.55], [2.56, 7.3, 21.38], [0.13, 5.82, 21.84], [1.8, 8.58, 22.7], [1.82, 5.92, 22.48], [4.15, 7.05, 22.93], [3.07, 5.72, 23.98], [0.84, 7.52, 43.9], [2.04, 8.39, 43.04], [4.86, 6.7, 42.87], [1.61, 1.17, 42.54], [3.29, 7.34, 42.04], [3.29, 4.3, 41.84], [0.72, 5.45, 42.01], [4.9, 4.03, 41.43], [2.4, 5.71, 41.38], [1.54, 1.47, 40.85], [3.98, 8.37, 40.57], [3.18, 1.14, 40.19], [0.64, 8.81, 40.14], [0.57, 2.97, 40.11], [2.17, 5.58, 39.57], [4.22, 2.15, 39.14], [1.61, 3.99, 38.94], [3.96, 7.55, 38.98], [3.09, 3.19, 38.34], [0.36, 8.38, 38.38], [2.8, 6.55, 38.18], [4.8, 1.16, 37.74], [1.4, 7.37, 37.17], [1.33, 4.41, 37.16], [3.84, 5.55, 37.08], [3.06, 3.97, 36.74], [0.44, 5.83, 36.5], [4.7, 1.44, 35.96], [2.07, 8.36, 35.72], [1.29, 1.16, 35.38], [3.8, 8.8, 35.3], [3.74, 2.99, 35.29], [0.33, 5.55, 34.72], [2.33, 2.16, 34.3], [4.78, 3.99, 34.1], [2.04, 7.58, 34.12], [1.19, 3.18, 33.51], [3.52, 8.37, 33.52], [0.9, 6.55, 33.32], [2.9, 1.16, 32.9], [4.57, 7.37, 32.33], [4.5, 4.41, 32.33], [1.94, 5.55, 32.24], [1.16, 3.97, 31.91], [3.61, 5.83, 31.66], [2.8, 1.44, 31.12], [0.17, 8.36, 30.88], [4.46, 1.16, 30.54], [1.9, 8.8, 30.46], [1.84, 2.99, 30.46], [3.47, 5.58, 29.9], [0.43, 2.16, 29.45], [2.87, 4.0, 29.25], [0.15, 7.58, 29.28], [4.33, 3.17, 28.68], [1.63, 8.37, 28.69], [4.08, 6.53, 28.5], [1.02, 1.15, 28.05], [2.71, 7.42, 27.46], [2.65, 4.51, 27.5], [0.08, 5.53, 27.51], [4.36, 3.97, 27.08], [1.68, 5.88, 26.8], [0.94, 1.42, 26.25], [3.47, 8.57, 26.21], [2.59, 1.17, 25.58], [0.01, 8.76, 25.59], [0.05, 2.98, 25.69], [1.35, 5.79, 25.09], [3.63, 2.41, 24.66], [0.98, 4.07, 24.41], [2.73, 3.86, 24.42]], "largest_force_eV_per_A": 0.068}, "notes_on_the_results": {"warnings": ["The joined cell has rearranged, moving an atom of Zn in ZnTiO₃ by 1.5 Å, and another search could end elsewhere."]}, "run_times": ["structure search with the learned potential PET-MAD and D3 (152 atoms): 331 s on 16 vCPUs (AMD EPYC).", "r²SCAN+rVV10 potentials and edges of a bulk crystal in our DFT code, 2 runs (10 to 18 atoms): 7 to 10 s each on 16 vCPUs (AMD EPYC).", "HSE06 band edges of a bulk crystal in our DFT code, 2 runs (10 to 18 atoms): 10 s each on 16 vCPUs (AMD EPYC).", "r²SCAN+rVV10 relaxation of a slab in our DFT code, 3 runs (72 to 152 atoms): 34 to 368 s each on 16 vCPUs (AMD EPYC).", "r²SCAN+rVV10 single point of a slab in our DFT code, 3 runs (72 to 152 atoms): 33 to 132 s each on 16 vCPUs (AMD EPYC, Intel Xeon)."]}